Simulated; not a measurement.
{"step": "CH3OH* → CH3* + OH*", "face": "δ-Ni₂Si(100)", "method": "r²SCAN+rVV10 single points in two plane-wave PAW programs, our DFT code and VASP 6.6.1 (at 600 eV, mostly on its GW or hard potentials, with real-space projectors and from a rough start in RPBE), on a saddle and the minima on its two sides, as rev-vdW-DF2 made them from a learned potential's path. They share the slab of 72 atoms, the k-mesh and the smearing. Both values are without spin, so that they can be compared. rev-vdW-DF2 found no moment at the saddle, though r²SCAN may have a lower, magnetic state. The minima needn't be the lowest states of the reactants and products, and a star marks what is adsorbed. This tests the programs, and says nothing of the functional's own error.", "bonded": {"before": "O to 1 Ni", "top": "C to 1 Ni; H to 1 Ni; O to 1 Ni", "after": "C to 1 Ni; O to 1 Ni"}, "top_above_the_minimum_before_it_eV": {"our DFT code": 1.395, "VASP": 1.384, "difference": "0.011 eV, 0.8% of their mean size"}, "top_above_the_minimum_after_it_eV": {"our DFT code": 1.056, "VASP": 1.043, "difference": "0.013 eV, 1.2% of their mean size"}, "run_times": ["r²SCAN+rVV10 single point on a slab in our DFT code, with a search for lower electronic states, 3 runs (78 atoms): 142 to 322 s each on 16 vCPUs (AMD EPYC, Intel Xeon)."]}